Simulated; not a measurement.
{"formula": "Mg3Ga2Al3", "space_group": "P6_3/mmc", "property": "plasma frequency and Fermi velocity", "method": {"name": "r²SCAN", "program": "The DFT code and BoltzTraP2 26.3.1", "known_error": "In our tests on 28 metals, its plasma frequencies missed the measured ones by 13% in the median and were mostly too high, most of all in the magnets Fe and FeSn, at 1.7 and 2.6 times the measured."}, "notes": ["BoltzTraP2 interpolated the bands from 2475 irreducible k-points. The sums over the Fermi surface are at 300 K, without spin–orbit coupling. The plasma frequency is Drude's, unscreened. All electrons are taken to have one mean free path λ, which isn't calculated. Correlations that make electrons heavier are left out."], "values": {"plasma_frequency_eV": 4.59, "rms_fermi_velocity_1e5_m_per_s": 8.11, "resistivity_times_mean_free_path_1e-16_ohm_m2": 19.9, "lowest_plasma_frequency_eV": 4.1, "highest_plasma_frequency_eV": 4.81, "resistivity_times_mean_free_path_along_best_axis_1e-16_ohm_m2": 18.4, "resistivity_times_mean_free_path_along_worst_axis_1e-16_ohm_m2": 23.6}, "structure": {"cell": {"a": 5.324, "c": 12.564}, "sites": [["Mg", "2a", 0, 0, 0], ["Mg", "4f", "1/3", "2/3", 0.1302], ["Ga", "4f", "1/3", "2/3", 0.58], ["Al", "6h", 0.8368, 0.6736, 0.25]], "relaxed_in": "r²SCAN", "starting_structure": "a guess, made by putting other elements into another crystal's structure, and relaxing or resizing it with learned potentials"}, "ground_state": {"method": "r²SCAN", "program": "dft", "energy_above_hull_meV_per_atom": 81, "magnetic_order": "none"}, "notes_on_the_results": {"notes": ["The plasma frequency is 4.81 eV in the ab plane and 4.10 along c, with a root mean square of 4.59. On their own k-mesh, these sums have 0.24 states per eV and atom at the Fermi level.", "The resistivity times λ is 18.4 × 10⁻¹⁶ Ω m² in the ab plane and 23.6 along c, with a harmonic mean of 19.9."]}, "run_times": {"this_property": ["r²SCAN single point with band energies, 12 runs (16 atoms, 256 k-points): from 8 s (bands at 36 k-points) to 40 s (bands at 1,237 k-points) on 16 vCPUs (AMD EPYC), summing to 4.2 min.", "BoltzTraP2, band interpolation and Boltzmann transport, 6 runs (16 atoms): from 5 s (8 bands, 36 irreducible k-points) to 68 s (9 bands, 2,475 irreducible k-points) on 4 vCPUs (AMD EPYC), summing to 1.9 min.", "Together these used 74 vCPU-minutes."]}}